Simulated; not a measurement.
{"formula": "Pa2ScB6C3", "space_group": "P6/mmm", "property": "orbital make-up of the electronic states", "method": {"name": "r²SCAN, with Löwdin's projections of the states", "program": "our DFT code", "known_error": "In our tests on 61 crystals, our DFT code and VASP agreed within 0.05 eV on a centre and 1 point on a share nine times in ten, but another choice of orbitals often changes a share by 10 to 60% of itself, and typically moves a centre by 0.1 eV, or by 0.3 for an early metal's d and 0.7 for a metal's p."}, "notes": ["Our DFT code projects the states on free atoms' orbitals, made orthogonal by Löwdin's method, and our own script averages over energy, so counts and shares are approximate.", "A shell's centre is the mean energy of the middle 80% of its filled states, over all its element's atoms, and its marks are the means around their 10% and 90% points. Its count includes its share of the bonds, so a formally empty shell has one too.", "Energies are from the Fermi level, and states are counted down to −12 eV, or −17 for Pa 6d, Sc 3d, B 2p and C 2p. A shell may have gaps between its marks, so its centre is a mean and needn't be a level. Weight in a distant band can pull a mark far out, and the centre too.", "In reality the 5f states of Pa are much changed by spin–orbit coupling and by correlation, which are left out, so their figures are only a rough guide.", "Densities of states are of both spins, and are converged to about 5%, except beside narrow peaks and in dips. Those at the Fermi level are averaged over about 0.1 eV, so beside a steep edge they take in its tail.", "The rest of the states lies in shells that aren't named, such as most elements' outer s, or in no orbital, as between the atoms. Most metals' empty p shells aren't projected on, so their neighbours' counts and shares take in part of that weight.", "The d shells of Pa and Sc are wide enough to take in part of the neighbours' states, so their weight in the filled states and at the Fermi level can be too high.", "The remaining notes are on the crystal's structure and ground state.", "Few compounds of Pa have been made, so a missing competing phase is likelier than usual.", "DFT can miss strong correlation in the 5f bands of protactinium, so the real states at the Fermi level may be quite different."], "caution": "The crystal's structure or ground state is in some doubt; see the notes after the results.", "structure": {"cell": {"a": 6.53, "c": 3.461}, "sites": [["Pa", "2c", "1/3", "2/3", 0], ["Sc", "1a", 0, 0, 0], ["B", "6k", 0.2704, 0, 0.5], ["C", "3g", 0.5, 0, 0.5]], "relaxed_in": "r²SCAN", "starting_structure": "a guess, made by putting other elements into another crystal's structure, and relaxing or resizing it with learned potentials"}, "values": {"filled_shells": {"Pa 6d": {"electrons_per_atom": 2.4, "centre_eV": null, "lower_mark_eV": null, "upper_mark_eV": -1.2}, "Pa 5f": {"electrons_per_atom": 1.7, "centre_eV": -1.59, "lower_mark_eV": -5.3, "upper_mark_eV": -0.1}, "Sc 3d": {"electrons_per_atom": 1.8, "centre_eV": -3.18, "lower_mark_eV": -8.3, "upper_mark_eV": -0.4}, "B 2p": {"electrons_per_atom": 2.4, "centre_eV": -5.04, "lower_mark_eV": -10.3, "upper_mark_eV": -1.6}, "C 2p": {"electrons_per_atom": 3.1, "centre_eV": -5.18, "lower_mark_eV": -9.8, "upper_mark_eV": -1.8}}, "states_at_the_fermi_level_per_eV_per_atom": 0.48, "mean_states_per_eV_per_atom_in_ranges_from_the_fermi_level": {"−1.5 to 0 eV": 0.27, "−0.3 to 0 eV": 0.34, "0 to 0.3 eV": 0.6, "0 to 1.5 eV": 0.84}, "shares_at_the_fermi_level_percent": {"Pa 5f": 59, "Sc 3d": 11, "B 2p": 10, "Pa 6d": 10, "C 2p": 6, "the rest": 3}, "states_at_the_fermi_level_per_eV_per_atom_of_its_element": {"Pa 6d": 0.27, "Pa 5f": 1.69, "Sc 3d": 0.66, "B 2p": 0.098, "C 2p": 0.12}}, "ground_state": {"method": "r²SCAN", "program": "our DFT code", "energy_above_hull_meV_per_atom": 0, "magnetic_order": "ferromagnetic", "kind_of_order_is_decided_in_this_method": false}, "notes_on_the_results": {"notes": ["Part of Pa 6d lies far down, among the s bands, which pull its lower mark down to −12.9 eV, and can pull its centre too, which comes out at −4.90 eV, so neither is given as a value.", "Within 1.5 eV of the Fermi level the density of states, per eV and atom and averaged over about 0.1 eV, is highest (2.26) at the upper end of that range. Within 1.5 eV of the Fermi level it is lowest (0.23) at −0.85 eV.", "The remaining notes are on the crystal's structure and ground state.", "The magnetic order is undecided, since the lowest states are too close to rank with confidence. DFT often gives a metal weak moments that the real one lacks, so this one's may not be real.", "The moments vanish in a run with spin–orbit coupling, so the magnetic order that is given may exist only without it."]}, "run_times": {"this_property": ["Our DFT code, r²SCAN single point with density of states, 2 runs (12 atoms, 2,736-point k-mesh for the density of states, spin-polarised): 21 s (490 k-points) and 32 s (1,600 k-points) on 16 vCPUs (AMD EPYC)."]}}